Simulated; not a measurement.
{"series": "Ideal strengths of Ni3Sn4-type Ni3Sn4", "what_changes": "the load", "about": "These values are gathered from the members' own records, and the series may have further members that aren't given here. A pair of members is compared in the methods that have both. The methods disagree on it if two put it in opposite orders, each by more than any stated margin, and it's otherwise too close to tell if one is within that margin. Signs are counted likewise. A percentage is null where the mean size is within the margin. Agreement between methods doesn't show that they're right.", "quantities": [{"quantity": "the peak stress, in GPa", "methods_and_checks": [{"for": ["tension along [0 0 1]", "tension along [0 1 0]", "tension along [1 0 0]"], "about": "The ideal strength is the first peak of the true stress against the engineering strain, along a path that keeps the cell's periodicity and the symmetry that the load leaves. It is an upper bound for a crystal with no defects, and real ones usually fail far below it. Each functional followed its own path in VASP 6.6.1 (a patched build). On the cases calculated so far, the main method missed its check against published measurements, most of them taken from abstracts or at second hand: the limit in tension should be at least the strength of the best whiskers, nanowires and sheets, and was 2.4 times that at the median of 31 axes. But it was over 10% below in 5, mostly fcc metals along [1 1 0], whose measurements are themselves doubtful. Over all, the order was right in 84% of the pairs whose measurements differ by over 30%."}, {"for": ["shear on (0 0 1) along [0 1 0]", "shear on (0 1 0) along [0 0 1]", "shear on (1 0 0) along [0 1 0]"], "about": "The ideal strength is the first peak of the true stress against the engineering strain, along a path that keeps the cell's periodicity and the symmetry that the load leaves. It is an upper bound for a crystal with no defects, and real ones usually fail far below it. Each functional followed its own path in VASP 6.6.1 (a patched build). On the cases calculated so far, the main method missed its check against published measurements, most of them taken from abstracts or at second hand: a crystal's lowest limit in shear differed from the stress at an indenter's first pop-in by 38% (1.9 GPa) at the median of 22 crystals, and was the higher in 12, and the order was right in 83% of the pairs whose measurements differ by over 30%."}], "members": [{"member": "tension along [0 0 1]", "r2SCAN": 7.54, "PBEsol": 7.37, "RPBE": 5.36}, {"member": "tension along [0 1 0]", "note": "In r²SCAN the path becomes unstable at about 14.5% strain and 12.7 GPa, which is 92% of its highest stress, by a soft phonon at Γ. Beyond that the crystal would leave this path. It may fail there, or turn into a less symmetric form that carries more, which wasn't followed.", "r2SCAN": 13.7, "PBEsol": 14.1, "RPBE": 10.7}, {"member": "tension along [1 0 0]", "r2SCAN": 12.4, "PBEsol": 12.1, "RPBE": 9.26}, {"member": "shear on (0 0 1) along [0 1 0]", "r2SCAN": 9.11, "PBEsol": 9.39, "RPBE": 7.29}, {"member": "shear on (0 1 0) along [0 0 1]", "r2SCAN": 8.28, "PBEsol": 8.32, "RPBE": 6.53}, {"member": "shear on (1 0 0) along [0 1 0]", "r2SCAN": 9.5, "PBEsol": 9.51, "RPBE": 7.27}], "agreement": {"margin": 0.2, "all methods": {"on_each_member's_sign": {"agree": 6, "disagree": 0}, "on_each_pair's_order": {"agree": 14, "disagree": 0, "too_close_to_tell": 1}}, "PBEsol against r2SCAN": {"on_each_member's_sign": {"agree": 6, "disagree": 0}, "on_each_pair's_order": {"agree": 14, "disagree": 0, "too_close_to_tell": 1}, "mean_difference": 0.0433, "mean_absolute_difference_as_percent_of_the_mean_size": 2.0, "mean_absolute_difference_in_changes_between_members_as_percent_of_their_mean_size": 11.2}, "RPBE against r2SCAN": {"on_each_member's_sign": {"agree": 6, "disagree": 0}, "on_each_pair's_order": {"agree": 14, "disagree": 0, "too_close_to_tell": 1}, "mean_difference": -2.35, "mean_absolute_difference_as_percent_of_the_mean_size": 23.3, "mean_absolute_difference_in_changes_between_members_as_percent_of_their_mean_size": 24.2}}}, {"quantity": "the strain at the peak, in per cent", "methods_and_checks": [{"for": ["tension along [0 0 1]", "tension along [0 1 0]", "tension along [1 0 0]"], "about": "The ideal strength is the first peak of the true stress against the engineering strain, along a path that keeps the cell's periodicity and the symmetry that the load leaves. It is an upper bound for a crystal with no defects, and real ones usually fail far below it. Each functional followed its own path in VASP 6.6.1 (a patched build). On the cases calculated so far, the main method missed its check against published measurements, most of them taken from abstracts or at second hand: the limit in tension should be at least the strength of the best whiskers, nanowires and sheets, and was 2.4 times that at the median of 31 axes. But it was over 10% below in 5, mostly fcc metals along [1 1 0], whose measurements are themselves doubtful. Over all, the order was right in 84% of the pairs whose measurements differ by over 30%."}, {"for": ["shear on (0 0 1) along [0 1 0]", "shear on (0 1 0) along [0 0 1]", "shear on (1 0 0) along [0 1 0]"], "about": "The ideal strength is the first peak of the true stress against the engineering strain, along a path that keeps the cell's periodicity and the symmetry that the load leaves. It is an upper bound for a crystal with no defects, and real ones usually fail far below it. Each functional followed its own path in VASP 6.6.1 (a patched build). On the cases calculated so far, the main method missed its check against published measurements, most of them taken from abstracts or at second hand: a crystal's lowest limit in shear differed from the stress at an indenter's first pop-in by 38% (1.9 GPa) at the median of 22 crystals, and was the higher in 12, and the order was right in 83% of the pairs whose measurements differ by over 30%."}], "members": [{"member": "tension along [0 0 1]", "r2SCAN": 10.0, "PBEsol": 10.0, "RPBE": 10.0}, {"member": "tension along [0 1 0]", "note": "In r²SCAN the path becomes unstable at about 14.5% strain and 12.7 GPa, which is 92% of its highest stress, by a soft phonon at Γ. Beyond that the crystal would leave this path. It may fail there, or turn into a less symmetric form that carries more, which wasn't followed.", "r2SCAN": 20.0, "PBEsol": 22.5, "RPBE": 20.0}, {"member": "tension along [1 0 0]", "r2SCAN": 13.1, "PBEsol": 12.0, "RPBE": 12.1}, {"member": "shear on (0 0 1) along [0 1 0]", "r2SCAN": 17.0, "PBEsol": 17.5, "RPBE": 17.5}, {"member": "shear on (0 1 0) along [0 0 1]", "r2SCAN": 21.0, "PBEsol": 21.0, "RPBE": 21.0}, {"member": "shear on (1 0 0) along [0 1 0]", "r2SCAN": 24.5, "PBEsol": 24.5, "RPBE": 23.3}], "agreement": {"margin": 2.0, "all methods": {"on_each_member's_sign": {"agree": 6, "disagree": 0}, "on_each_pair's_order": {"agree": 12, "disagree": 0, "too_close_to_tell": 3}}, "PBEsol against r2SCAN": {"on_each_member's_sign": {"agree": 6, "disagree": 0}, "on_each_pair's_order": {"agree": 12, "disagree": 0, "too_close_to_tell": 3}, "mean_difference": 0.317, "mean_absolute_difference_as_percent_of_the_mean_size": 3.9, "mean_absolute_difference_in_changes_between_members_as_percent_of_their_mean_size": 19.7}, "RPBE against r2SCAN": {"on_each_member's_sign": {"agree": 6, "disagree": 0}, "on_each_pair's_order": {"agree": 14, "disagree": 0, "too_close_to_tell": 1}, "mean_difference": -0.283, "mean_absolute_difference_as_percent_of_the_mean_size": 2.6, "mean_absolute_difference_in_changes_between_members_as_percent_of_their_mean_size": 11.6}}}]}